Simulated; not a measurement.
{"material": "Fd-3m Si(100) on Cmc2₁ Bi₂GeO₅(100)", "family": "junctions of semiconductors and insulators", "design": {"substrate": "Bi2GeO5", "film": "Si", "fit": 1}, "method": "One abrupt interface between two stoichiometric slabs in vacuum, at 0 K, with the film strained to the substrate. Indices are on the axes of each space group's standard setting. Each crystal was relaxed beforehand in r²SCAN+rVV10 in VASP. The learned potential PET-MAD ranked its faces and endings, and with D3 chose the arrangement, and but for magnetic metals and some other magnets set the film's thinning and inner displacements and each slab's far face, which DFT holds as they are. r²SCAN+rVV10 in our DFT code (PAW, 480 eV, dipole correction) relaxed up to 6 Å on each side of the interface, and the same atoms of each slab alone, for up to three pairs of endings. The values are those of the pair with the highest work of separation less the cost of its two cuts, which is the potential's less what the bare slabs gain in DFT. Band edges are those of the unstrained bulk crystals in HSE06, plus any spin–orbit shift, lined up by the atoms' potentials in each slab's middle, and followed to the interface along any field there. The spin–orbit shifts of Bi₂GeO₅ are HSE06's own, on that build. They're how far the whole zone's edges move, against the mean potential, when the coupling is turned on.", "check_against_measurements": {"summary": "The valence offsets were compared with published measurements on 103 pairs, whatever face was measured, and the conduction offsets on 40, many of them derived from measured gaps. They were 0.91 and 0.93 eV off (root mean square). Half of the valence offsets were within 0.38 eV, but 19 missed by over 1 eV, and the worst by 3.9 eV. Sorted afterwards, those with a face that is said to be made neutral by a partly filled plane, or with a warning of a field, did no better than predicting no change, and those with a gap of over 6 eV were about 1.2 eV off. The work and the dipole are unchecked. About a fifth of the library was added after this comparison: most of its magnets, ordered alloys and semimetals, every crystal of over 24 atoms, and those with Pr, Nd or a noble gas.", "properties": {"valence offset": {"bar": "missed, with a mean error in a change of 0.92 eV, against a bar of 0.35 and 1.76 for predicting no change", "least_change_taken_as_resolved": "0.95 eV"}, "conduction offset": {"bar": "missed, with a mean error in a change of 0.70 eV, against a bar of 0.35 and 1.42 for predicting no change", "least_change_taken_as_resolved": "0.95 eV"}}}, "known_limit": "Our DFT code often warns that a k-mesh, which is shifted off Γ, lacks the crystal's symmetry. For 107 bulk crystals with that warning, the HSE06 gaps were within 0.1 eV of VASP's. Its effect on the slabs is untested.", "warnings": ["Nothing tests how far the two crystals would react in time, or whether this interface could be grown. Other faces, endings or oxygen contents can give very different values."], "caution": "Some of these results are doubtful; see the notes after them.", "substrate": {"formula": "Bi2GeO5", "space_group": "Cmc2_1", "lattice_lengths_A": [15.671, 5.484, 5.356], "face": "(100)", "cells_in_the_ending": 1, "outer_planes_before_relaxing": "O₂, Bi₂ at 1.3 Å, O₂ at 2.4 Å (the cut goes through a plane of O₄, and leaves it partly filled, with O₂)", "on_the_relaxed_bare_face": "each element's outermost atom lies at a depth of 0.0 Å for O, 0.9 Å for Bi and 3.5 Å for Ge", "hse06_gap_eV": 3.43, "r2scan_rvv10_gap_without_spin_orbit_coupling_eV": 2.92, "spin_orbit_coupling_included": true, "bare_ionisation_energy_eV": 8.16, "bare_electron_affinity_eV": 4.72}, "film": {"formula": "Si", "space_group": "Fd-3m", "lattice_lengths_A": [5.431, 5.431, 5.431], "face": "(100)", "cells_in_the_ending": 1, "outer_planes_before_relaxing": "Si, Si at 1.4 Å, Si at 2.7 Å", "note": "The lattice lengths are the unstrained crystal's, and the bare levels the strained film's.", "hse06_gap_eV": 1.12, "r2scan_rvv10_gap_without_spin_orbit_coupling_eV": 0.72, "spin_orbit_coupling_included": false, "bare_ionisation_energy_eV": 5.28, "bare_electron_affinity_eV": 4.16}, "fit": "2 cells of Si(100) on 1 of Bi₂GeO₅(100), with [010] along [001], in 29.4 Å² and 86 atoms; the film is strained by +1.0% and −1.4% in the plane and +0.2% along its normal", "values": {"valence_offset_eV": 2.2, "conduction_offset_eV": -0.11, "work_of_separation_J_per_m2": 2.68, "shortest_distance_across_A": 1.65, "interface_dipole_eV": -0.67, "alignment": "between types I and II, as the two conduction edges are nearly level"}, "standard_errors": {}, "definitions": {"valence_offset_eV": "The film's valence edge less the substrate's.", "conduction_offset_eV": "The film's conduction edge less the substrate's.", "work_of_separation_J_per_m2": "The energy to part the interface into two relaxed slabs, with the film still strained.", "shortest_distance_across_A": "The shortest distance between an atom of the substrate and one of the film.", "interface_dipole_eV": "How far joining raises the film's levels against the substrate's, from where a common vacuum level puts them."}, "search": ["the learned potential PET-MAD, with D3's dispersion, relaxed 32 placings, and has a work of separation of 2.80 J/m² for this one", "Bi₂GeO₅ ends, before relaxing and in one cell of its face, in O₂, Bi₂ at 1.3 Å, O₂ at 2.4 Å (the cut goes through a plane of O₄, and leaves it partly filled, with O₂)", "Si ends, before relaxing and in one cell of its face, in Si, Si at 1.4 Å, Si at 2.7 Å", "the far face of Si, away from the interface, is capped with hydrogen, which the count of atoms includes"], "other_endings": [], "bonding": "shortest distance across 1.65 Å (Si–O, the film's atom first); contacts within 1.17 times their covalent radii and 0.7 Å of both atoms' shortest: Si–O 10.2 per nm² at 1.65–1.69 Å", "structure": {"cell_A": [[5.356, 0.0, 0.0], [0.0, 5.484, 0.0], [0.0, 0.0, 61.44]], "symbols": "O O Bi Bi O O Ge Ge O O O O Bi Bi O O O O Bi Bi O O Ge Ge O O O O Bi Bi O O O O Bi Bi O O Ge Ge O O O O Bi Bi O O Si Si Si Si Si Si Si Si Si Si Si Si Si Si Si Si Si H H Si Si Si Si Si Si Si Si Si Si Si Si Si Si Si Si Si H H", "substrate_atoms": 48, "positions_from_the_learned_potential_A": [[1.81, 4.87, 6.85], [4.49, 0.64, 6.85], [5.33, 4.47, 7.74], [2.65, 1.03, 7.74], [3.41, 5.01, 9.23], [0.73, 0.48, 9.23], [0.23, 1.7, 10.35], [2.9, 3.8, 10.35], [3.95, 2.35, 10.06], [1.27, 3.14, 10.06], [0.36, 1.16, 12.0], [3.04, 4.34, 11.99], [2.69, 1.23, 12.99], [0.02, 4.26, 12.99], [4.14, 0.05, 14.26], [1.46, 5.43, 14.26], [1.46, 2.69, 14.29], [4.14, 2.79, 14.29], [0.02, 1.52, 15.56], [2.69, 3.97, 15.56], [3.13, 1.81, 16.68], [0.45, 3.68, 16.68], [0.17, 4.46, 18.2], [2.84, 1.03, 18.2], [3.81, 4.99, 18.2], [1.13, 0.49, 18.2], [0.45, 3.68, 19.72], [3.13, 1.81, 19.72], [2.69, 3.97, 20.83], [0.02, 1.52, 20.83], [4.14, 2.79, 22.1], [1.46, 2.69, 22.1], [1.46, 5.43, 22.13], [4.14, 0.05, 22.13], [0.02, 4.26, 23.4], [2.69, 1.23, 23.4], [3.17, 4.46, 24.46], [0.41, 0.93, 24.63], [0.17, 1.8, 26.1], [2.82, 3.8, 26.01], [3.78, 2.26, 26.25], [1.11, 3.3, 25.95], [0.62, 1.14, 27.66], [3.06, 4.73, 27.42], [2.71, 1.09, 28.46], [0.7, 3.48, 29.26], [3.79, 1.32, 31.06], [1.93, 5.28, 30.16], [2.2, 0.18, 53.22], [3.77, 1.32, 51.93], [2.43, 2.69, 50.57], [1.08, 1.34, 49.21], [2.42, 5.45, 47.85], [3.76, 1.34, 46.49], [2.42, 2.71, 45.13], [1.08, 1.34, 43.77], [2.42, 5.45, 42.41], [3.76, 1.34, 41.05], [2.42, 2.71, 39.69], [1.08, 1.34, 38.32], [2.42, 5.45, 36.96], [3.75, 1.34, 35.59], [2.41, 2.75, 34.25], [1.08, 1.35, 32.94], [2.63, 0.23, 31.59], [2.62, 5.28, 54.59], [1.15, 1.19, 53.45], [4.88, 2.92, 53.22], [1.1, 4.06, 51.93], [5.11, 5.43, 50.57], [3.76, 4.08, 49.21], [5.09, 2.71, 47.85], [1.08, 4.08, 46.49], [5.09, 5.45, 45.13], [3.76, 4.08, 43.77], [5.09, 2.71, 42.41], [1.08, 4.08, 41.05], [5.09, 5.45, 39.69], [3.76, 4.08, 38.32], [5.09, 2.71, 36.96], [1.07, 4.08, 35.62], [5.1, 5.42, 34.24], [3.77, 4.06, 32.84], [4.94, 2.47, 31.51], [5.3, 2.54, 54.59], [3.82, 3.93, 53.45]], "relaxed_positions_A": [[1.81, 4.87, 6.85], [4.49, 0.64, 6.85], [5.33, 4.47, 7.74], [2.65, 1.03, 7.74], [3.41, 5.01, 9.23], [0.73, 0.48, 9.23], [0.23, 1.7, 10.35], [2.9, 3.8, 10.35], [3.95, 2.35, 10.06], [1.27, 3.14, 10.06], [0.36, 1.16, 12.0], [3.04, 4.34, 11.99], [2.69, 1.23, 12.99], [0.02, 4.26, 12.99], [4.14, 0.05, 14.26], [1.46, 5.43, 14.26], [1.46, 2.69, 14.29], [4.14, 2.79, 14.29], [0.02, 1.52, 15.56], [2.69, 3.97, 15.56], [3.13, 1.81, 16.68], [0.45, 3.68, 16.68], [0.17, 4.46, 18.2], [2.84, 1.03, 18.2], [3.81, 4.99, 18.2], [1.13, 0.49, 18.2], [0.45, 3.68, 19.72], [3.13, 1.81, 19.72], [2.69, 3.97, 20.83], [0.02, 1.52, 20.83], [4.14, 2.79, 22.1], [1.46, 2.69, 22.1], [1.46, 5.43, 22.13], [4.14, 0.05, 22.13], [0.02, 4.26, 23.4], [2.69, 1.23, 23.4], [3.15, 4.47, 24.43], [0.39, 0.92, 24.6], [0.17, 1.79, 26.08], [2.81, 3.81, 25.99], [3.78, 2.27, 26.22], [1.11, 3.29, 25.88], [0.63, 1.16, 27.64], [3.01, 4.74, 27.41], [2.72, 1.14, 28.48], [0.7, 3.46, 29.23], [3.8, 1.28, 31.04], [1.93, 5.27, 30.13], [2.19, 0.14, 53.21], [3.77, 1.28, 51.91], [2.42, 2.66, 50.55], [1.07, 1.3, 49.19], [2.41, 5.41, 47.84], [3.75, 1.3, 46.48], [2.41, 2.67, 45.12], [1.07, 1.3, 43.76], [2.41, 5.41, 42.39], [3.75, 1.3, 41.03], [2.41, 2.67, 39.67], [1.07, 1.3, 38.31], [2.41, 5.41, 36.95], [3.75, 1.3, 35.57], [2.4, 2.71, 34.24], [1.07, 1.31, 32.92], [2.63, 0.2, 31.57], [2.61, 5.24, 54.58], [1.14, 1.16, 53.44], [4.87, 2.88, 53.21], [1.09, 4.03, 51.91], [5.1, 5.4, 50.55], [3.75, 4.04, 49.19], [5.09, 2.67, 47.84], [1.07, 4.04, 46.48], [5.09, 5.41, 45.12], [3.75, 4.04, 43.76], [5.09, 2.67, 42.39], [1.07, 4.04, 41.03], [5.09, 5.41, 39.67], [3.75, 4.04, 38.31], [5.09, 2.67, 36.95], [1.06, 4.04, 35.61], [5.1, 5.38, 34.22], [3.76, 4.02, 32.81], [4.94, 2.44, 31.51], [5.29, 2.5, 54.58], [3.82, 3.9, 53.44]], "largest_force_eV_per_A": 0.062}, "notes_on_the_results": {"warnings": ["Bi₂GeO₅'s bare levels, and so the dipole, are those of its partly filled plane, and may be far from a real surface's. So may the line-up, where the crystals hardly bond.", "The joined cell has rearranged, moving an atom of O in Bi₂GeO₅ by 1.7 Å, and another search could end elsewhere.", "The crystals have begun to react or mix, and the values include that. These atoms have lost at least half of their shortest bonds to their own crystal, and are bonded to the other: 1 O of Bi₂GeO₅ (from Bi to Si).", "The comparison with measurements had no search of the whole zone, and took every spin–orbit shift from r²SCAN, so it doesn't test how the edges of Bi₂GeO₅ are found here."]}, "run_times": ["structure search with the learned potential PET-MAD and D3 (86 atoms): 154 s on 16 vCPUs (Intel Xeon).", "r²SCAN+rVV10 potentials and edges of a bulk crystal in our DFT code, 2 runs (2 to 16 atoms): 5 to 19 s each on 16 vCPUs (AMD EPYC, Intel Xeon).", "HSE06 band edges of a bulk crystal in our DFT code, 2 runs (2 to 16 atoms): 6 to 34 s each on 16 vCPUs (Intel Xeon).", "r²SCAN+rVV10 relaxation of a slab in our DFT code, 3 runs (38 to 86 atoms): 44 to 277 s each on 16 vCPUs (AMD EPYC, Intel Xeon).", "r²SCAN+rVV10 single point of a slab in our DFT code, 3 runs (38 to 86 atoms): 9 to 59 s each on 16 vCPUs (AMD EPYC).", "HSE06 band edges of Bi₂GeO₅, at listed points and over the zone, in our DFT code (16 atoms): 24 s on 16 vCPUs (Intel Xeon).", "HSE06 band edges of Bi₂GeO₅ over the zone, without and with spin–orbit coupling, each started from r²SCAN, in our DFT code (16 atoms): 368 s on 16 vCPUs (Intel Xeon).", "HSE06 band edges of Si, at listed points and over the zone, in our DFT code (2 atoms): 7 s on 16 vCPUs (AMD EPYC)."]}